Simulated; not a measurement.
{"property": "ideal hydrostatic tensile strength", "host": "SiC", "host_structure": "zinc-blende", "load": "hydrostatic tension", "series": ["Ideal strengths of zinc-blende SiC", "The ideal strength of crystals in hydrostatic tension"], "definition": "The crystal is expanded, with its atoms relaxed and its shape set so that the stress is the same in every direction. The strain is the mean linear one. The x axis is along [1 0 0]. The ideal strength is the first peak of the true stress against the engineering strain, along a path that keeps the cell's periodicity and the symmetry that the load leaves. It is an upper bound for a crystal with no defects, and real ones usually fail far below it.", "method": "r²SCAN, PBEsol and RPBE each relaxed the crystal and followed its own path, in VASP 6.6.1 (a patched build), in a cell of 2 atoms with 13,824 k-points and Gaussian smearing of 0.1 eV. All values are from plane waves to 600 eV and the PAW datasets Si and C_GW_new. Stresses were corrected for the basis's Pulay stress. An optimiser of ours relaxed whatever the load's symmetry leaves free, until what was left should change the stress by about 1% or 0.02 GPa, though a point, even the peak, can be some 6% high where the crystal is about to give way. A fall of under 2% or 0.03 GPa isn't counted as a peak. The peak is the highest calculated point, so its strain can be off by half a step, and its stress can be about 2% low. HSE06 is a single point at r²SCAN's peak, on 343 k-points. Its stress is the slope of its energy along that path, with r²SCAN's change to the finer mesh added, so it only estimates its own peak. The runs had no spin. r²SCAN's path was tested near its highest stress, and further back if it was unstable there. The test took the phonons by finite displacements (Phonopy), at the 16 wavevectors of a supercell of 32 atoms with 108 k-points, and long waves in every direction from the elastic constants under that stress. It misses instabilities at other wavevectors, and any that has healed by that strain. Wavevectors are in the conventional cell's reciprocal vectors. Gaps are those on the k-mesh. There is no spin–orbit coupling, zero-point motion or temperature.", "known_errors": "Values of this sort haven't been checked against measurements. In a sample of cases, a finer k-mesh with less smearing moved most peaks by under 1%, but several metals' by up to 7%. Where a curve pauses, the mesh can also decide whether that pause counts as the first peak, and so change the value severalfold. Single points in a second code, our DFT code, on the same structures gave most peak stresses within 2%, and all over 1 GPa within 6%. Where PBEsol's peak was estimated in the same way as HSE06's, as a test, it missed that functional's own by 1% at the median, but by over 10% in a few cases.", "peak_stress_GPa": {"r2SCAN": 40.0, "PBEsol": 38.9, "RPBE": 35.3, "HSE06": 41.8}, "agreement": "The methods span 6.5 GPa, or 17% of their mean size.", "strain_at_the_peak_percent": {"r2SCAN": 16.0, "PBEsol": 16.0, "RPBE": 16.0}, "how_the_path_ends": {"r2SCAN, PBEsol and RPBE": "The stress passes through a smooth peak."}, "earlier_instability": "In r²SCAN no tested phonon or long wave is clearly unstable at a strain of 12.0%, where the stress is 96% of its highest.", "peak_stress_over_three_times_the_bulk_modulus_r2SCAN": 0.059, "unstrained_crystal": {"space_group": "F-43m (216)", "conventional_cell_to_which_the_indices_refer": {"r2SCAN": {"a_ang": 4.355}, "PBEsol": {"a_ang": 4.359}, "RPBE": {"a_ang": 4.399}}, "three_times_the_bulk_modulus_from_the_elastic_constants_r2SCAN_GPa": 682, "the_same_from_a_parabola_through_the_path's_first_three_points_r2SCAN_GPa": 679, "structure_r2SCAN": {"cell_ang": [[0.0, 2.177, 2.177], [2.177, 0.0, 2.177], [2.177, 2.177, 0.0]], "atoms_ang": ["Si 0.000 0.000 0.000", "C 1.089 1.089 1.089"]}}, "path_r2SCAN": {"columns": ["strain_percent", "stress_GPa", "energy_meV_per_atom", "volume_change_percent", "the_Si–C_bond_that_stretches_most_ang", "gap_eV"], "rows": ["0.0 | 0.0 | 0.0 | 0.0 | 1.886 | 1.72", "0.8 | 5.18 | 4.1 | 2.4 | 1.901 | 1.74", "2.0 | 12.0 | 24.7 | 6.1 | 1.923 | 1.76", "4.0 | 21.2 | 93.7 | 12.5 | 1.961 | 1.79", "6.0 | 28.1 | 199.3 | 19.1 | 1.999 | 1.81", "8.0 | 33.0 | 335.2 | 26.0 | 2.037 | 1.83", "10.0 | 36.5 | 495.3 | 33.1 | 2.074 | 1.84", "12.0 | 38.6 | 674.6 | 40.5 | 2.112 | 1.84", "14.0 | 39.7 | 868.4 | 48.2 | 2.15 | 1.84", "16.0 | 40.0 | 1072.7 | 56.1 | 2.187 | 1.6", "18.0 | 39.7 | 1284.0 | 64.3 | 2.225 | 1.06", "20.0 | 38.9 | 1499.3 | 72.8 | 2.263 | 0.55"]}, "tests_of_stability_r2SCAN": {"columns": ["strain_percent", "lowest_phonon", "stiffness_of_the_softest_long_wave_GPa"], "rows": ["12.0 | 8.04 THz at q = (0, 0.5, -0.5) | 91.4"]}, "path_PBEsol_strain_percent_and_stress_GPa": "0.0 0.03; 0.8 5.07; 2.0 11.7; 4.0 20.6; 6.0 27.3; 8.0 32.1; 10.0 35.4; 12.0 37.5; 14.0 38.6; 16.0 38.9; 18.0 38.5; 20.0 37.7", "path_RPBE_strain_percent_and_stress_GPa": "0.0 0.0; 0.8 4.69; 2.0 10.8; 4.0 19.1; 6.0 25.2; 8.0 29.6; 10.0 32.5; 12.0 34.3; 14.0 35.2; 16.0 35.3; 18.0 34.8; 20.0 33.9", "at_the_highest_stress_r2SCAN": {"space_group": "F-43m (216)", "stresses_xx_yy_zz_yz_xz_xy_GPa_tension_positive": [40.0, 40.0, 40.0, 0.0, 0.0, 0.0], "bonds_in_the_cell_with_their_lengths_unstrained_and_here_ang": ["4 Si–C: 1.89 to 2.19"], "structure": {"cell_ang": [[0.0, 2.526, 2.526], [2.526, 0.0, 2.526], [2.526, 2.526, 0.0]], "atoms_ang": ["Si 0.000 0.000 0.000", "C 1.263 1.263 1.263"]}}, "gaps_there_on_HSE06's_mesh_eV": {"HSE06": 2.15, "r2SCAN": 1.6}, "run_times": ["r²SCAN relaxation of the crystal, in VASP (2 atoms): 84 s on 16 vCPUs (Intel Xeon).", "r²SCAN relaxations along the path, in VASP (2 atoms): 529 s on 16 vCPUs (AMD EPYC).", "HSE06 single point at the peak, in VASP (2 atoms): 472 s on 32 vCPUs (AMD EPYC).", "r²SCAN single point at the peak, in VASP (2 atoms): 11 s on 16 vCPUs (AMD EPYC).", "r²SCAN phonons and stiffness of the unstrained crystal, in VASP (32 atoms): 985 s on 32 vCPUs (AMD EPYC).", "r²SCAN phonons and stiffness of the strained crystal, in VASP (32 atoms): 529 s on 32 vCPUs (Intel Xeon).", "PBEsol relaxation of the crystal, in VASP (2 atoms): 13 s on 16 vCPUs (AMD EPYC).", "PBEsol relaxations along the path, in VASP (2 atoms): 96 s on 16 vCPUs (AMD EPYC).", "RPBE relaxation of the crystal, in VASP (2 atoms): 18 s on 16 vCPUs (AMD EPYC).", "RPBE relaxations along the path, in VASP (2 atoms): 119 s on 16 vCPUs (Intel Xeon)."]}